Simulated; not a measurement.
{"formula": "Na3InBr6", "space_group": "P-31c", "property": "Bader charges", "method": {"name": "r²SCAN+rVV10, with Bader's analysis of the density", "program": "our DFT code", "known_error": "In our tests on over 100 crystals, our DFT code's and VASP's mean charges of an element differed by 0.01 e in the median, and by about 0.3 e at most, in perchlorates, where our DFT code's match a calculation with all the electrons."}, "notes": ["A Bader charge is not an oxidation state: in a salt it's usually smaller, and in an alloy it also counts how the atoms share the space.", "Our own script averages the atoms' charges, and gives any maximum of the density on a bond between two like atoms of a non-metal or metalloid to those atoms.", "The remaining notes are on the crystal's structure and ground state.", "The gap of a halide in r²SCAN+rVV10 is typically 25 to 35% too narrow, by our tests."], "values": {"mean_charges_e": {"Na": 0.88, "In": 1.54, "Br": -0.69}, "mean_basin_volumes_Å3": {"Na": 9.7, "In": 15.1, "Br": 40.9}}, "structure": {"cell": {"a": 7.217, "c": 13.009}, "sites": [["Na", "2a", 0, 0, 0.25], ["Na", "4f", "1/3", "2/3", 0.5348], ["In", "2c", "1/3", "2/3", 0.25], ["Br", "12i", 0.0421, 0.3575, 0.1271]], "relaxed_in": "r²SCAN+rVV10", "starting_structure": "a guess, made by putting other elements into another crystal's structure, and relaxing or resizing it with learned potentials"}, "ground_state": {"method": "r²SCAN+rVV10", "program": "our DFT code", "energy_above_hull_meV_per_atom": 11, "magnetic_order": "none"}, "run_times": {"this_property": ["Our DFT code, r²SCAN+rVV10 single point with Bader charges (20 atoms, 75 k-points): 9 s on 16 vCPUs (Intel Xeon)."]}}